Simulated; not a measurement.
{"formula": "La6Al2GeS14", "space_group": "P3", "property": "Bader charges", "method": {"name": "r²SCAN, with Bader's analysis of the density", "program": "our DFT code", "known_error": "In our tests on over 100 crystals, our DFT code's and VASP's mean charges of an element differed by 0.01 e in the median, and by about 0.3 e at most, in perchlorates, where our DFT code's match a calculation with all the electrons."}, "notes": ["Sites are numbered by element in the order of the structure's list, and are given only where an element's atoms differ by 0.05 e or more.", "A Bader charge is not an oxidation state: in a salt it's usually smaller, and in an alloy it also counts how the atoms share the space.", "Our own script averages the atoms' charges, and gives any maximum of the density on a bond between two like atoms of a non-metal or metalloid to those atoms.", "The remaining notes are on the crystal's structure and ground state.", "The gap in r²SCAN is typically 20 to 30% too narrow, by our tests."], "structure": {"cell": {"a": 10.289, "c": 5.936}, "sites": [["La", "3d", 0.102, 0.2993, 0], ["La", "3d", 0.4598, 0.4321, 0.5129], ["Al", "1a", 0, 0, 0.586], ["Al", "1b", "1/3", "2/3", 0.7409], ["Ge", "1c", "2/3", "1/3", 0.0893], ["S", "1a", 0, 0, 0.2146], ["S", "1c", "2/3", "1/3", 0.7216], ["S", "3d", 0.1026, 0.5805, 0.9676], ["S", "3d", 0.1825, 0.4351, 0.512], ["S", "3d", 0.231, 0.1462, 0.7311], ["S", "3d", 0.4407, 0.1857, 0.2361]], "relaxed_in": "r²SCAN", "starting_structure": "a guess, made by putting other elements into another crystal's structure, and relaxing or resizing it with learned potentials"}, "values": {"mean_charges_e": {"La": 1.96, "Al": 2.34, "Ge": 1.44, "S": -1.28}, "charges_of_unlike_sites_e": {"S1": -1.44, "S2": -1.05, "S3": -1.35, "S4": -1.35, "S5": -1.39, "S6": -1.04}, "mean_basin_volumes_Å3": {"La": 20.8, "Al": 5.0, "Ge": 12.2, "S": 28.4}}, "ground_state": {"method": "r²SCAN", "program": "our DFT code", "energy_above_hull_meV_per_atom": 1, "magnetic_order": "none"}, "run_times": {"this_property": ["Our DFT code, r²SCAN single point with Bader charges (23 atoms, 112 k-points): 24 s on 16 vCPUs (AMD EPYC)."]}}